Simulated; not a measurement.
{"property": "cleavage", "host": "GaP", "host_structure": "wurtzite", "plane": "(1 0 -1 0)", "series": ["The cleavage of wurtzite GaP", "The cleavage of wurtzite crystals on (1 0 -1 0)"], "definition": "The work of separation is the energy to part the crystal at a cut, per unit area, and so is the sum of the two new faces' energies. The rigid one moves the two sides apart with no atom relaxed, and the traction is its slope with the opening. The cut is the one with the lowest relaxed work that was found in the plane's own cell, and the lowest work also counts any wider cell that was searched. Griffith's toughness is the stress intensity at which a sharp mode-I crack on this plane releases the lowest work, by anisotropic elasticity in plane strain. It is given as a range over the directions of the crack's front. It leaves out lattice trapping and plastic flow, so a ductile metal's real toughness is far higher. The z axis is the plane's normal, so a slab's upper face is (1 0 -1 0).", "method": "r²SCAN in VASP 6.6.1 (a patched build), on 24 atoms that are 20.0 Å thick, in a cell of 3.84 × 6.34 Å, with about 12.5 Å of vacuum once they're apart. The learned potential PET-MAD ranked 10 cuts of the plane's own cell, and searched the lowest for other forms, in 50 relaxations from shakes and bursts of heat. It searched 3 doubled cells and the 2×2 one likewise, for reconstructions and stepped cuts, in 1708 more. r²SCAN then relaxed the starts that are listed, and every value and structure here is DFT's. No atom was added or removed, and a reconstruction of a longer period would be missed. Proposed forms in which a layer peels off were left out, since in a metastable crystal they begin another phase. So were clean faces on which the search's heat or hard shakes had put an atom on another element's site, or sunk one metal below another, which takes diffusion. The slab's middle, with 8 of its atoms, was held as in the crystal. The rest was relaxed on 18 k-points, and the energy is on 50 k-points, with Gaussian smearing of 0.1 eV and, where its faces differ, a dipole correction. A relaxation had that only if the slab has a gap and its two vacuum levels differ by over 1 eV. The closed cell has the same points in the plane, and its cut was opened by lengthening its third vector, with fewer points along that as it opens. All values are from plane waves to 600 eV and the PAW datasets Ga_h and P_h. Stresses were corrected for the basis's Pulay stress. Moments, parallel on each face, were tried on the atoms that lose bonds, in the rigid cut and in any low slab with a gap under 0.6 eV. A magnetic state is given if it's over 4 meV lower, so where moments are just setting in, a traction can be too high by a few per cent of the peak. PBEsol and r²SCAN+rVV10 repeated the key energies, and the traction at r²SCAN's peak, as single points on its structures, strained to their own lattices, but for r²SCAN+rVV10, which is on r²SCAN's. HSE06 repeated the relaxed work on the unstrained structures and 8 k-points, with r²SCAN's change to the finer mesh added. The other functionals had the starting moments of r²SCAN's magnetic states, and tried no others. Bader's charges are from critic2. Neighbours are listed out to 2.88 Å, or to 1.22 times the nearest one's distance if that is more, and gaps are those on the k-mesh. There is no spin–orbit coupling, zero-point motion or temperature.", "known_errors": "On the cases calculated so far, the main method missed its check against published measurements, most of them taken from abstracts or at second hand: Griffith's toughness was off by 31% (0.18 MPa√m) at the median of 37 measured planes of brittle crystals, and too low in 25, and the order was right in 92% of the pairs whose measurements differ by over 30%. The plane of lowest toughness was one that is seen to cleave most readily in 36 of 47 crystals. In a sample of planes, a finer k-mesh or a thicker slab moved the work by under 1%, but by 3% where a face reconstructs deeply. Single points in a second code, our DFT code, on the same structures gave most works within 2%, and all within about 4%. With dispersion a slab still attracts its images: twice the vacuum raised such functionals' works by up to 0.013 J/m², which is 3% of a layered crystal's. A harder search of the wider cells was then added wherever a wider form competes, except in metallic elements, but such a plane may have a still lower one. The traction is that of the cut of the lowest rigid work, and on the learned potential another cut's peak is over 10% lower in 4% of planes.", "rigid_work_of_separation_J_per_m2": {"r2SCAN": 2.54, "PBEsol": 2.43, "r2SCAN+rVV10": 2.81}, "relaxed_work_of_separation_J_per_m2": {"r2SCAN": 1.564, "PBEsol": 1.516, "r2SCAN+rVV10": 1.84, "HSE06": 1.481}, "agreement_on_the_lowest_work": "The methods span 0.359 J/m², or 22% of their mean size.", "peak_traction_GPa": {"r2SCAN": 18.6, "PBEsol": 18.1, "r2SCAN+rVV10": 19.3}, "agreement_on_the_traction": "The methods span 1.2 GPa, or 6% of their mean size.", "opening_at_the_peak_r2SCAN_ang": 0.55, "Griffith_toughness_r2SCAN_MPa_sqrt_m": [0.478, 0.49], "stiffness_along_the_normal_r2SCAN_GPa": 170, "cut": {"bonds_broken_in_the_cell": "2 Ga–P of 2.36 Å", "outermost_atoms": "1 Ga + 1 P on both faces", "gap_between_its_atomic_planes_ang": 2.22, "bonds_broken_per_nm2": 8.2, "rigid_work_per_broken_bond_r2SCAN_eV": 1.93}, "perfect_crystal_r2SCAN": {"space_group": "P6_3mc (186)", "conventional_cell_to_which_the_indices_refer": {"a_ang": 3.843, "c_ang": 6.337, "gamma": 120.0}, "gap_eV": 1.72, "atoms": [{"element": "Ga", "neighbours_ang": "3 P at 2.358, 1 P at 2.369", "bader_charge_e": 0.91}, {"element": "P", "neighbours_ang": "3 Ga at 2.358, 1 Ga at 2.369", "bader_charge_e": -0.91}]}, "rigid_opening_r2SCAN": {"columns": ["opening_ang", "energy_J_per_m2", "traction_GPa", "gap_eV"], "rows": ["0 | 0.0 | 0.02 | 1.72", "0.15 | 0.088 | 10.6 | 1.66", "0.3 | 0.292 | 16.1 | 1.57", "0.45 | 0.553 | 18.3 | 1.45", "0.55 | 0.738 | 18.6 | 1.35", "0.6 | 0.832 | 18.5 | 1.3", "0.8 | 1.19 | 17.0 | 1.1", "1.05 | 1.58 | 13.9 | 0.91", "1.4 | 1.975 | 8.91 | 0.78", "1.9 | 2.284 | 3.98 | 0.65", "2.6 | 2.444 | 1.27 | 0.56", "3.6 | 2.509 | 0.27 | 0.53", "apart | 2.535 | – | 0.52"]}, "starts_on_the_coarser_mesh_r2SCAN": [{"start": "the rigid cut", "work_J_per_m2": 1.56, "ended": "as the one given"}, {"start": "a shake of the best", "work_J_per_m2": 1.56}], "relaxed_slab_r2SCAN": {"slab_gap_eV": 1.59, "ionisation_energy_of_the_highest_filled_level_which_may_be_a_surface_state_eV": 5.39, "outermost_atoms_of_either_face": [{"element": "P", "depth_ang": 0.0, "moved_outwards_ang": 0.2, "moved_sideways_ang": 0.1, "neighbours_ang": "1 Ga at 2.243, 2 Ga at 2.356", "bader_charge_e": -0.78}, {"element": "Ga", "depth_ang": 0.67, "moved_outwards_ang": -0.47, "moved_sideways_ang": 0.33, "neighbours_ang": "1 P at 2.243, 2 P at 2.329", "bader_charge_e": 0.82}, {"element": "Ga", "depth_ang": 1.22, "moved_outwards_ang": 0.09, "moved_sideways_ang": 0.08, "neighbours_ang": "2 P at 2.356, 1 P at 2.392, 1 P at 2.423", "bader_charge_e": 0.89}, {"element": "P", "depth_ang": 1.3, "moved_outwards_ang": 0.02, "moved_sideways_ang": 0.03, "neighbours_ang": "2 Ga at 2.329, 1 Ga at 2.410, 1 Ga at 2.423", "bader_charge_e": -0.91}], "structure": {"cell_ang": [[3.843, 0.0, 0.0], [0.0, 6.337, 0.0], [0.0, 0.0, 30.2]], "atoms_ang": ["Ga 0.000 -0.340 6.719", "P 0.000 -2.480 6.048", "Ga 1.921 -3.095 7.265", "P 1.921 -5.517 7.343", "Ga 1.921 -0.019 9.602", "P 1.921 -2.386 9.549", "Ga 3.843 -3.155 10.671", "P 3.843 -5.533 10.689", "Ga 3.843 -0.010 12.906", "P 3.843 -2.379 12.906", "Ga 5.764 -3.179 14.015", "P 5.764 -5.547 14.015", "Ga 5.764 -0.010 16.234", "P 5.764 -2.379 16.234", "Ga 7.686 -3.179 17.343", "P 7.686 -5.547 17.343", "Ga 7.686 0.014 19.578", "P 7.686 -2.364 19.560", "Ga 9.607 -3.188 20.647", "P 9.607 -5.555 20.700", "Ga 9.607 0.073 22.984", "P 9.607 -2.349 22.906", "Ga 11.528 -3.508 23.530", "P 11.528 -5.649 24.201"]}}, "run_times": ["r²SCAN relaxation of the crystal, in VASP (4 atoms): 347 s on 16 vCPUs (AMD EPYC).", "a search of cuts and their faces on the learned potential PET-MAD (24 atoms): 98 s on 16 vCPUs (AMD EPYC).", "r²SCAN relaxation of a slab, in VASP (24 atoms): 2,005 s on 16 vCPUs (Intel Xeon).", "r²SCAN relaxation of a slab, from a shake, in VASP (24 atoms): 1,896 s on 16 vCPUs (AMD EPYC).", "r²SCAN single point of the closed cell, in VASP, 2 runs (24 atoms): 85 to 771 s each on 16 vCPUs (AMD EPYC).", "r²SCAN single point of a slab, in VASP, 3 runs (24 atoms): 320 to 1,457 s each on 16 vCPUs (AMD EPYC, Intel Xeon).", "r²SCAN single point of a partly opened cut, in VASP, 11 runs (24 atoms): 433 to 1,035 s each on 16 vCPUs (AMD EPYC, Intel Xeon).", "PBEsol relaxation of the crystal, in VASP (4 atoms): 39 s on 16 vCPUs (AMD EPYC).", "PBEsol single point of the closed cell, in VASP (24 atoms): 173 s on 16 vCPUs (AMD EPYC).", "PBEsol single point of a slab, in VASP, 2 runs (24 atoms): 273 to 281 s each on 16 vCPUs (AMD EPYC).", "PBEsol single point of a partly opened cut, in VASP (24 atoms): 257 s on 16 vCPUs (Intel Xeon).", "r²SCAN+rVV10 single point of the closed cell, in VASP (24 atoms): 500 s on 16 vCPUs (AMD EPYC).", "r²SCAN+rVV10 single point of a slab, in VASP, 2 runs (24 atoms): 1,030 to 1,126 s each on 16 vCPUs (AMD EPYC).", "r²SCAN+rVV10 single point of a partly opened cut, in VASP (24 atoms): 1,003 s on 16 vCPUs (AMD EPYC).", "HSE06 single point of the closed cell, in VASP (24 atoms): 868 s on 32 vCPUs (Intel Xeon).", "HSE06 single point of a slab, in VASP (24 atoms): 2,212 s on 32 vCPUs (AMD EPYC).", "a search of faces in a wider cell on the learned potential PET-MAD, 4 runs (48 to 96 atoms): 1,043 to 3,212 s each on 16 vCPUs (AMD EPYC, Intel Xeon).", "r²SCAN phonons and stiffness of the unstrained crystal, in VASP (32 atoms): 7,972 s on 32 vCPUs (Intel Xeon)."]}